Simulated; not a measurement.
{"material": "P4₂/nmc ZrO₂(001) on Pa-3 SrN₂O₆(100)", "family": "junctions of semiconductors and insulators", "design": {"substrate": "SrN2O6", "film": "ZrO2 P4_2/nmc", "fit": 1}, "method": "One abrupt interface between two stoichiometric slabs in vacuum, at 0 K, with the film strained to the substrate. Indices are on the axes of each space group's standard setting. Each crystal was relaxed beforehand in r²SCAN+rVV10 in VASP. The learned potential PET-MAD ranked its faces and endings, and with D3 chose the arrangement, and but for magnetic metals and some other magnets set the film's thinning and inner displacements and each slab's far face, which DFT holds as they are. r²SCAN+rVV10 in our DFT code (PAW, 480 eV, dipole correction) relaxed up to 6 Å on each side of the interface, and the same atoms of each slab alone, for up to three pairs of endings. The values are those of the pair with the highest work of separation less the cost of its two cuts, which is the potential's less what the bare slabs gain in DFT. Band edges are those of the unstrained bulk crystals in HSE06, plus any spin–orbit shift from r²SCAN in VASP, lined up by the atoms' potentials in each slab's middle, and followed to the interface along any field there.", "check_against_measurements": {"summary": "The valence offsets were compared with published measurements on 103 pairs, whatever face was measured, and the conduction offsets on 40, many of them derived from measured gaps. They were 0.91 and 0.93 eV off (root mean square). Half of the valence offsets were within 0.38 eV, but 19 missed by over 1 eV, and the worst by 3.9 eV. Sorted afterwards, those with a face that is said to be made neutral by a partly filled plane, or with a warning of a field, did no better than predicting no change, and those with a gap of over 6 eV were about 1.2 eV off. The work and the dipole are unchecked. About a fifth of the library was added after this comparison: most of its magnets, ordered alloys and semimetals, every crystal of over 24 atoms, and those with Pr, Nd or a noble gas.", "properties": {"valence offset": {"bar": "missed, with a mean error in a change of 0.92 eV, against a bar of 0.35 and 1.76 for predicting no change", "least_change_taken_as_resolved": "0.95 eV"}, "conduction offset": {"bar": "missed, with a mean error in a change of 0.70 eV, against a bar of 0.35 and 1.42 for predicting no change", "least_change_taken_as_resolved": "0.95 eV"}}}, "warnings": ["Only those faces of SrN₂O₆ that have small cells were tried, so it may have one of lower energy.", "Nothing tests how far the two crystals would react in time, or whether this interface could be grown. Other faces, endings or oxygen contents can give very different values."], "caution": "Some of these results are doubtful; see the notes after them.", "substrate": {"formula": "SrN2O6", "space_group": "Pa-3", "lattice_lengths_A": [7.684, 7.684, 7.684], "face": "(100)", "cells_in_the_ending": 1, "outer_planes_before_relaxing": "O₄, N₂ at 0.5 Å, Sr₂O₂ at 1.7 Å, O₂ at 1.9 Å", "on_the_relaxed_bare_face": "each element's outermost atom lies at a depth of 0.0 Å for O, 0.6 Å for N and 1.9 Å for Sr", "hse06_gap_eV": 5.78, "r2scan_rvv10_gap_without_spin_orbit_coupling_eV": 4.31, "spin_orbit_coupling_included": true, "bare_ionisation_energy_eV": 9.64, "bare_electron_affinity_eV": 3.86}, "film": {"formula": "ZrO2", "space_group": "P4_2/nmc", "lattice_lengths_A": [3.596, 3.596, 5.201], "face": "(001)", "cells_in_the_ending": 1, "outer_planes_before_relaxing": "O, Zr at 1.0 Å, O at 2.1 Å, O at 2.6 Å", "on_the_relaxed_bare_face": "each element's outermost atom lies at a depth of 0.0 Å for O and 1.0 Å for Zr", "note": "The lattice lengths are the unstrained crystal's, and the bare levels the strained film's.", "hse06_gap_eV": 5.69, "r2scan_rvv10_gap_without_spin_orbit_coupling_eV": 4.58, "spin_orbit_coupling_included": true, "bare_ionisation_energy_eV": 9.04, "bare_electron_affinity_eV": 3.34}, "fit": "5 cells of ZrO₂(001) on 1 of SrN₂O₆(100), with [2-10] along [010], in 59.0 Å² and 195 atoms; the film is strained by −4.4% and −4.4% in the plane and +2.4% along its normal", "values": {"valence_offset_eV": 0.28, "conduction_offset_eV": 0.19, "work_of_separation_J_per_m2": 0.65, "shortest_distance_across_A": 2.43, "interface_dipole_eV": -0.33, "alignment": "staggered (type II), with the lower conduction edge in SrN₂O₆ and the higher valence edge in ZrO₂"}, "standard_errors": {}, "definitions": {"valence_offset_eV": "The film's valence edge less the substrate's.", "conduction_offset_eV": "The film's conduction edge less the substrate's.", "work_of_separation_J_per_m2": "The energy to part the interface into two relaxed slabs, with the film still strained.", "shortest_distance_across_A": "The shortest distance between an atom of the substrate and one of the film.", "interface_dipole_eV": "How far joining raises the film's levels against the substrate's, from where a common vacuum level puts them."}, "search": ["the learned potential PET-MAD, with D3's dispersion, relaxed 32 placings, and has a work of separation of 0.61 J/m² for this one", "SrN₂O₆ ends, before relaxing and in one cell of its face, in O₄, N₂ at 0.5 Å, Sr₂O₂ at 1.7 Å, O₂ at 1.9 Å", "ZrO₂ ends, before relaxing and in one cell of its face, in O, Zr at 1.0 Å, O at 2.1 Å, O at 2.6 Å"], "other_endings": [], "bonding": "shortest distance across 2.43 Å (Zr–O, the film's atom first); contacts within 1.17 times their covalent radii and 0.7 Å of both atoms' shortest: Zr–O 6.8 per nm² at 2.43–2.58 Å, O–Sr 3.4 per nm² at 2.70–2.72 Å", "structure": {"cell_A": [[7.684, 0.0, 0.0], [0.0, 7.684, 0.0], [0.0, 0.0, 51.2]], "symbols": "O O O O N N O O Sr Sr O O N N O O O O O O O O N N O O Sr Sr O O N N O O O O O O O O N N O O Sr Sr O O N N O O O O O O O O N N O O Sr Sr O O N N O O O O O O O O N N O O Sr Sr O O N N O O O O O Zr O O Zr O O Zr O O Zr O O Zr O O Zr O O Zr O O Zr O O Zr O O Zr O O Zr O O Zr O O Zr O O Zr O O Zr O O Zr O O Zr O O Zr O O Zr O O Zr O O Zr O O Zr O O Zr O O Zr O O Zr O O Zr O O Zr O O Zr O O Zr O O Zr O O Zr O O Zr O O Zr O O Zr O O Zr O", "substrate_atoms": 90, "positions_from_the_learned_potential_A": [[5.63, 3.28, 6.53], [5.9, 7.11, 6.53], [7.39, 2.01, 6.76], [4.14, 5.86, 6.77], [5.25, 6.26, 7.14], [6.28, 2.42, 7.14], [5.74, 5.78, 8.23], [5.78, 1.94, 8.22], [7.62, 0.01, 8.47], [3.91, 3.85, 8.47], [2.25, 1.55, 8.44], [1.59, 5.4, 8.45], [2.69, 1.15, 9.54], [1.15, 4.99, 9.55], [0.22, 5.59, 10.11], [3.62, 1.75, 10.11], [1.66, 3.98, 10.09], [2.17, 0.14, 10.09], [5.99, 0.17, 10.58], [5.53, 4.0, 10.58], [4.03, 5.57, 10.62], [7.5, 1.72, 10.62], [5.05, 5.03, 11.11], [6.48, 1.19, 11.11], [5.59, 5.52, 12.13], [5.94, 1.68, 12.13], [0.0, 3.84, 12.3], [3.84, 0.0, 12.3], [2.1, 2.17, 12.47], [1.74, 6.01, 12.47], [2.65, 2.65, 13.49], [1.2, 6.49, 13.49], [3.67, 2.1, 13.97], [0.17, 5.94, 13.97], [1.68, 7.52, 14.04], [2.17, 3.67, 14.04], [6.01, 3.67, 14.4], [5.52, 7.52, 14.4], [7.52, 2.1, 14.46], [4.01, 5.94, 14.46], [5.04, 6.49, 14.94], [6.49, 2.65, 14.94], [5.59, 6.01, 15.97], [5.94, 2.17, 15.97], [0.0, 0.0, 16.14], [3.84, 3.84, 16.14], [2.1, 1.68, 16.31], [1.74, 5.52, 16.31], [2.65, 1.2, 17.34], [1.2, 5.04, 17.34], [0.17, 5.59, 17.82], [3.67, 1.74, 17.82], [1.68, 4.01, 17.88], [2.17, 0.17, 17.88], [6.01, 0.17, 18.24], [5.52, 4.01, 18.24], [4.01, 5.59, 18.31], [7.52, 1.74, 18.31], [5.04, 5.04, 18.79], [6.49, 1.2, 18.79], [5.59, 5.52, 19.81], [5.94, 1.68, 19.81], [0.0, 3.84, 19.98], [3.84, 0.0, 19.98], [2.14, 2.06, 20.19], [1.63, 6.17, 20.17], [2.67, 2.68, 21.14], [1.18, 6.51, 21.29], [3.63, 2.18, 21.75], [0.18, 5.91, 21.77], [1.72, 7.43, 21.93], [2.24, 3.81, 21.45], [6.17, 3.48, 22.15], [5.48, 7.53, 22.12], [7.62, 1.87, 22.21], [4.08, 5.89, 22.17], [4.98, 6.56, 22.71], [6.65, 2.45, 22.71], [5.39, 6.22, 23.86], [6.12, 2.04, 23.76], [0.01, 7.35, 24.11], [4.22, 3.87, 23.89], [2.86, 0.73, 24.15], [2.0, 5.38, 24.37], [2.69, 1.16, 25.25], [1.21, 4.39, 24.25], [7.67, 4.57, 24.29], [3.57, 1.88, 25.82], [1.7, 3.26, 24.06], [1.6, 0.88, 25.87], [2.61, 5.11, 44.67], [3.38, 3.58, 43.65], [4.91, 4.35, 42.64], [2.61, 5.11, 41.97], [4.14, 5.89, 40.94], [4.92, 4.35, 39.88], [2.61, 5.12, 39.32], [3.38, 3.59, 38.26], [4.92, 4.35, 37.18], [2.61, 5.12, 36.68], [4.15, 5.89, 35.6], [4.92, 4.35, 34.52], [2.61, 5.12, 34.01], [3.38, 3.59, 32.93], [4.92, 4.35, 31.86], [2.61, 5.12, 31.35], [4.14, 5.89, 30.26], [4.88, 4.34, 29.19], [2.61, 5.15, 28.67], [3.35, 3.61, 27.6], [4.91, 4.28, 26.45], [4.15, 2.04, 44.67], [4.91, 0.5, 43.65], [6.45, 1.27, 42.64], [4.14, 2.04, 41.97], [5.68, 2.81, 40.94], [6.45, 1.28, 39.88], [4.15, 2.05, 39.32], [4.92, 0.51, 38.26], [6.45, 1.28, 37.18], [4.15, 2.05, 36.68], [5.68, 2.82, 35.6], [6.45, 1.28, 34.52], [4.15, 2.05, 34.01], [4.92, 0.51, 32.93], [6.45, 1.28, 31.86], [4.15, 2.06, 31.31], [5.69, 2.82, 30.24], [6.46, 1.27, 29.19], [4.12, 2.03, 28.56], [4.93, 0.5, 27.55], [6.51, 1.21, 26.5], [7.22, 3.58, 44.67], [0.3, 2.04, 43.65], [1.84, 2.81, 42.64], [7.22, 3.58, 41.97], [1.07, 4.35, 40.94], [1.84, 2.82, 39.88], [7.22, 3.59, 39.32], [0.31, 2.05, 38.26], [1.84, 2.82, 37.18], [7.22, 3.59, 36.68], [1.07, 4.35, 35.6], [1.84, 2.82, 34.52], [7.22, 3.59, 34.01], [0.31, 2.05, 32.93], [1.84, 2.81, 31.88], [7.22, 3.58, 31.31], [1.09, 4.36, 30.27], [1.82, 2.81, 29.24], [7.15, 3.58, 28.58], [0.32, 2.06, 27.56], [1.56, 3.43, 26.73], [1.07, 0.5, 44.67], [1.84, 6.65, 43.65], [3.38, 7.42, 42.64], [1.07, 0.5, 41.97], [2.6, 1.28, 40.94], [3.38, 7.43, 39.88], [1.07, 0.51, 39.32], [1.84, 6.66, 38.26], [3.38, 7.43, 37.18], [1.07, 0.51, 36.68], [2.61, 1.28, 35.6], [3.38, 7.43, 34.52], [1.07, 0.51, 34.01], [1.84, 6.66, 32.93], [3.38, 7.43, 31.88], [1.07, 0.5, 31.32], [2.61, 1.27, 30.27], [3.41, 7.44, 29.24], [1.13, 0.52, 28.58], [1.83, 6.63, 27.56], [3.59, 7.0, 26.65], [5.68, 6.65, 44.67], [6.45, 5.11, 43.65], [0.3, 5.88, 42.64], [5.68, 6.65, 41.97], [7.21, 7.42, 40.94], [0.31, 5.89, 39.88], [5.68, 6.66, 39.32], [6.45, 5.12, 38.26], [0.31, 5.89, 37.18], [5.69, 6.66, 36.68], [7.22, 7.43, 35.6], [0.31, 5.89, 34.52], [5.69, 6.66, 34.01], [6.45, 5.12, 32.93], [0.31, 5.88, 31.86], [5.69, 6.66, 31.32], [7.22, 7.42, 30.25], [0.31, 5.88, 29.2], [5.69, 6.64, 28.59], [6.42, 5.12, 27.54], [0.12, 6.17, 26.53]], "relaxed_positions_A": [[5.63, 3.28, 6.53], [5.9, 7.11, 6.53], [7.39, 2.01, 6.76], [4.14, 5.86, 6.77], [5.25, 6.26, 7.14], [6.28, 2.42, 7.14], [5.74, 5.78, 8.23], [5.78, 1.94, 8.22], [7.62, 0.01, 8.47], [3.91, 3.85, 8.47], [2.25, 1.55, 8.44], [1.59, 5.4, 8.45], [2.69, 1.15, 9.54], [1.15, 4.99, 9.55], [0.22, 5.59, 10.11], [3.62, 1.75, 10.11], [1.66, 3.98, 10.09], [2.17, 0.14, 10.09], [5.99, 0.17, 10.58], [5.53, 4.0, 10.58], [4.03, 5.57, 10.62], [7.5, 1.72, 10.62], [5.05, 5.03, 11.11], [6.48, 1.19, 11.11], [5.59, 5.52, 12.13], [5.94, 1.68, 12.13], [0.0, 3.84, 12.3], [3.84, 0.0, 12.3], [2.1, 2.17, 12.47], [1.74, 6.01, 12.47], [2.65, 2.65, 13.49], [1.2, 6.49, 13.49], [3.67, 2.1, 13.97], [0.17, 5.94, 13.97], [1.68, 7.52, 14.04], [2.17, 3.67, 14.04], [6.01, 3.67, 14.4], [5.52, 7.52, 14.4], [7.52, 2.1, 14.46], [4.01, 5.94, 14.46], [5.04, 6.49, 14.94], [6.49, 2.65, 14.94], [5.59, 6.01, 15.97], [5.94, 2.17, 15.97], [0.0, 0.0, 16.14], [3.84, 3.84, 16.14], [2.1, 1.68, 16.31], [1.74, 5.52, 16.31], [2.65, 1.2, 17.34], [1.2, 5.04, 17.34], [0.17, 5.59, 17.82], [3.67, 1.74, 17.82], [1.68, 4.01, 17.88], [2.17, 0.17, 17.88], [6.01, 0.17, 18.24], [5.52, 4.01, 18.24], [4.01, 5.59, 18.31], [7.52, 1.74, 18.31], [5.04, 5.04, 18.79], [6.49, 1.2, 18.79], [5.59, 5.52, 19.81], [5.94, 1.68, 19.81], [0.0, 3.84, 19.98], [3.84, 0.0, 19.98], [2.12, 2.07, 20.18], [1.63, 6.15, 20.14], [2.67, 2.68, 21.13], [1.18, 6.5, 21.25], [3.64, 2.14, 21.72], [0.2, 5.89, 21.74], [1.71, 7.43, 21.88], [2.26, 3.8, 21.47], [6.16, 3.5, 22.14], [5.5, 7.52, 22.13], [7.62, 1.9, 22.18], [4.07, 5.9, 22.16], [4.98, 6.55, 22.7], [6.65, 2.47, 22.69], [5.39, 6.2, 23.85], [6.15, 2.05, 23.76], [0.01, 7.36, 24.06], [4.21, 3.86, 23.86], [2.81, 0.79, 24.09], [1.99, 5.39, 24.32], [2.67, 1.18, 25.23], [1.19, 4.41, 24.21], [7.65, 4.61, 24.25], [3.57, 1.87, 25.8], [1.66, 3.27, 24.05], [1.6, 0.87, 25.86], [2.6, 5.12, 44.66], [3.37, 3.58, 43.64], [4.91, 4.35, 42.63], [2.6, 5.12, 41.96], [4.13, 5.89, 40.92], [4.91, 4.36, 39.87], [2.6, 5.12, 39.31], [3.37, 3.59, 38.24], [4.91, 4.36, 37.16], [2.61, 5.12, 36.66], [4.14, 5.89, 35.58], [4.91, 4.36, 34.5], [2.61, 5.12, 34.0], [3.37, 3.59, 32.92], [4.91, 4.36, 31.84], [2.61, 5.12, 31.33], [4.13, 5.9, 30.24], [4.88, 4.35, 29.17], [2.6, 5.15, 28.66], [3.35, 3.62, 27.58], [4.9, 4.29, 26.43], [4.14, 2.04, 44.66], [4.91, 0.5, 43.64], [6.44, 1.27, 42.63], [4.14, 2.04, 41.96], [5.67, 2.82, 40.92], [6.45, 1.28, 39.87], [4.14, 2.05, 39.31], [4.91, 0.51, 38.24], [6.45, 1.28, 37.16], [4.14, 2.05, 36.66], [5.68, 2.82, 35.58], [6.45, 1.28, 34.5], [4.14, 2.05, 34.0], [4.91, 0.51, 32.92], [6.45, 1.29, 31.84], [4.15, 2.06, 31.3], [5.68, 2.82, 30.22], [6.45, 1.28, 29.17], [4.12, 2.04, 28.55], [4.92, 0.51, 27.53], [6.5, 1.2, 26.49], [7.21, 3.58, 44.66], [0.3, 2.04, 43.64], [1.83, 2.81, 42.63], [7.21, 3.58, 41.96], [1.06, 4.35, 40.92], [1.84, 2.82, 39.87], [7.22, 3.59, 39.31], [0.3, 2.05, 38.24], [1.84, 2.82, 37.16], [7.22, 3.59, 36.66], [1.07, 4.36, 35.58], [1.84, 2.82, 34.5], [7.22, 3.59, 34.0], [0.3, 2.05, 32.92], [1.84, 2.82, 31.86], [7.21, 3.59, 31.29], [1.08, 4.37, 30.25], [1.82, 2.81, 29.22], [7.14, 3.58, 28.55], [0.32, 2.07, 27.53], [1.56, 3.42, 26.71], [1.07, 0.5, 44.66], [1.83, 6.65, 43.64], [3.37, 7.42, 42.63], [1.06, 0.51, 41.96], [2.6, 1.28, 40.92], [3.37, 7.43, 39.87], [1.07, 0.51, 39.31], [1.84, 6.66, 38.24], [3.37, 7.43, 37.16], [1.07, 0.51, 36.66], [2.6, 1.28, 35.58], [3.37, 7.43, 34.5], [1.07, 0.51, 34.0], [1.84, 6.66, 32.92], [3.37, 7.43, 31.85], [1.06, 0.51, 31.3], [2.6, 1.28, 30.26], [3.4, 7.45, 29.22], [1.11, 0.52, 28.57], [1.82, 6.64, 27.54], [3.58, 6.99, 26.64], [5.68, 6.65, 44.66], [6.44, 5.11, 43.64], [0.3, 5.88, 42.63], [5.68, 6.65, 41.96], [7.21, 7.43, 40.92], [0.3, 5.89, 39.87], [5.68, 6.66, 39.31], [6.45, 5.12, 38.24], [0.3, 5.89, 37.16], [5.68, 6.66, 36.66], [7.22, 7.43, 35.58], [0.3, 5.89, 34.5], [5.68, 6.66, 34.0], [6.45, 5.12, 32.92], [0.3, 5.89, 31.84], [5.68, 6.66, 31.3], [7.21, 7.42, 30.23], [0.3, 5.89, 29.17], [5.69, 6.65, 28.57], [6.42, 5.13, 27.51], [0.13, 6.17, 26.51]], "largest_force_eV_per_A": 0.248}, "notes_on_the_results": {"warnings": ["In the slab of ZrO₂, the elements' potentials have shifted from the bulk's by amounts that differ by 0.60 eV, and their mean places its edges.", "The joined cell has rearranged, moving an atom of O in SrN₂O₆ by 1.7 Å, and another search could end elsewhere."]}, "run_times": ["structure search with the learned potential PET-MAD and D3 (195 atoms): 556 s on 16 vCPUs (AMD EPYC).", "r²SCAN+rVV10 potentials and edges of a bulk crystal in our DFT code, 2 runs (6 to 36 atoms): 4 to 6 s each on 16 vCPUs (AMD EPYC).", "HSE06 band edges of a bulk crystal in our DFT code (36 atoms): 16 s on 60 vCPUs (AMD EPYC).", "HSE06 band edges of a bulk crystal in our DFT code (6 atoms): 6 s on 16 vCPUs (AMD EPYC).", "r²SCAN+rVV10 relaxation of a slab in our DFT code, 3 runs (90 to 195 atoms): 55 to 751 s each on 16 vCPUs (AMD EPYC, Intel Xeon).", "r²SCAN+rVV10 single point of a slab in our DFT code, 3 runs (90 to 195 atoms): 51 to 603 s each on 16 vCPUs (AMD EPYC, Intel Xeon)."]}